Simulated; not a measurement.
{"formula": "Ba4Se3S", "space_group": "R-3m", "property": "dielectric response", "method": {"name": "r²SCAN perturbation theory for the field, and r²SCAN+rVV10 finite displacements for the vibrations, at 0 K", "program": "dft", "known_error": "In our tests against measurements, in r²SCAN, electronic permittivities of main-group and closed-shell compounds were typically 4% too high (65 crystals), and static ones under 20 were 4% off (85, mostly measured at room temperature)."}, "notes": ["The indices and the reflectance, at normal incidence, hold well below the gap and above the vibrations, and the polarisability is by Clausius and Mossotti's relation. A single permittivity is a mean over directions, and the single index and the reflectance follow from the mean electronic permittivity. The principal indices are listed lowest first, and the birefringence is their spread.", "Tensors have x along a and y in the plane of a and b, and a Born tensor is that of the atom at its site's listed position, with a row for each direction of the field. An element's sites are numbered in the structure's order.", "The listed frequencies are harmonic, at Γ and transverse, with each degenerate set given once. Stability away from Γ wasn't calculated.", "The remaining notes are on the crystal's structure and ground state.", "The gap in r²SCAN+rVV10 is typically 20 to 30% too narrow, by our tests."], "values": {"static_permittivity": 12.1, "electronic_permittivity": 4.71, "ionic_permittivity": 7.43, "refractive_index": 2.17, "principal_refractive_indices": [2.169, 2.17, 2.17], "birefringence": 0.001, "reflectance_below_the_gap": 0.136, "electronic_polarisability_Å3_per_formula_unit": 37.1, "static_permittivity_tensor": [[12.1, 0, 0], [0, 12.1, 0], [0, 0, 12.1]], "electronic_permittivity_tensor": [[4.71, 0, 0], [0, 4.71, 0], [0, 0, 4.7]], "born_charges_e": [{"site": "Ba1", "mean": 2.58, "tensor": [[2.56, 0, 0], [0, 2.56, 0], [0, 0, 2.6]]}, {"site": "Ba2", "mean": 2.52, "tensor": [[2.53, 0, 0], [0, 2.53, 0], [0, 0, 2.5]]}, {"site": "Se1", "mean": -2.52, "tensor": [[-2.52, 0, 0], [0, -2.52, 0], [0, 0, -2.5]]}, {"site": "Se2", "mean": -2.51}, {"site": "S", "mean": -2.65, "tensor": [[-2.63, 0, 0], [0, -2.63, 0], [0, 0, -2.68]]}], "infrared_active_frequencies_cm-1": [53, 80, 109, 112, 116, 150, 156, 217], "permittivity_that_each_adds": [0.02, 0.03, 0.42, 3.41, 2.26, 0.04, 1.11, 0.13], "other_optical_frequencies_cm-1": [51, 75, 75, 112, 130, 169], "highest_polar_longitudinal_frequency_cm-1": 234}, "structure": {"cell": {"a": 4.633, "c": 45.418}, "sites": [["Ba", "6c", 0, 0, 0.127], ["Ba", "6c", 0, 0, 0.3757], ["Se", "3a", 0, 0, 0], ["Se", "6c", 0, 0, 0.2487], ["S", "3b", 0, 0, 0.5]], "relaxed_in": "r²SCAN+rVV10", "starting_structure": "a guess, made by putting other elements into another crystal's structure, and relaxing or resizing it with learned potentials"}, "ground_state": {"method": "r²SCAN+rVV10", "program": "dft", "energy_above_hull_meV_per_atom": 3, "magnetic_order": "none"}, "notes_on_the_results": {"notes": ["Of the 7.43 that the ions add to the mean permittivity, 3.41 comes from the vibration at 112 cm⁻¹ (kinetic energy 66% Se and 34% Ba), 2.26 from that at 116 cm⁻¹ (61% Se and 34% Ba) and 1.11 from that at 156 cm⁻¹ (92% S). The lowest vibration that adds 0.1 or more is at 109 cm⁻¹ (91% Se), and adds 0.42. The polar vibrations' mean frequency, weighted by what each adds and taken over inverse squares, is 119 cm⁻¹.", "The lowest optical vibration's kinetic energy is 75% Ba and 25% Se, and the highest one's 79% S and 14% Ba.", "The structure's symmetry forbids piezoelectricity."]}, "run_times": {"this_property": ["r²SCAN+rVV10 finite-difference Γ-point phonons with their ground state (8 atoms, 64 k-points): 18 s on 16 vCPUs (AMD EPYC).", "r²SCAN DFPT permittivity and Born charges with their ground state (8 atoms, 64 k-points, further k-points of its own for the field's response): 22 s on 16 vCPUs (AMD EPYC).", "Together these used 11 vCPU-minutes."]}}